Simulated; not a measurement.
{"material": "Pm-3m SrTiO₃(100) on Pnma SrHfO₃(010)", "family": "junctions of semiconductors and insulators", "design": {"substrate": "SrHfO3", "film": "SrTiO3", "fit": 1}, "method": "One abrupt interface between two stoichiometric slabs in vacuum, at 0 K, with the film strained to the substrate. Indices are on the axes of each space group's standard setting. Each crystal was relaxed beforehand in r²SCAN+rVV10 in VASP. The learned potential PET-MAD ranked its faces and endings, and with D3 chose the arrangement, and but for magnetic metals and some other magnets set the film's thinning and inner displacements and each slab's far face, which DFT holds as they are. r²SCAN+rVV10 in our DFT code (PAW, 480 eV, dipole correction) relaxed up to 6 Å on each side of the interface, and the same atoms of each slab alone, for up to three pairs of endings. The values are those of the pair with the highest work of separation less the cost of its two cuts, which is the potential's less what the bare slabs gain in DFT. Band edges are those of the unstrained bulk crystals in HSE06, plus any spin–orbit shift from r²SCAN in VASP, lined up by the atoms' potentials in each slab's middle, and followed to the interface along any field there.", "check_against_measurements": {"summary": "The valence offsets were compared with published measurements on 103 pairs, whatever face was measured, and the conduction offsets on 40, many of them derived from measured gaps. They were 0.91 and 0.93 eV off (root mean square). Half of the valence offsets were within 0.38 eV, but 19 missed by over 1 eV, and the worst by 3.9 eV. Sorted afterwards, those with a face that is said to be made neutral by a partly filled plane, or with a warning of a field, did no better than predicting no change, and those with a gap of over 6 eV were about 1.2 eV off. The work and the dipole are unchecked. About a fifth of the library was added after this comparison: most of its magnets, ordered alloys and semimetals, every crystal of over 24 atoms, and those with Pr, Nd or a noble gas.", "properties": {"valence offset": {"bar": "missed, with a mean error in a change of 0.92 eV, against a bar of 0.35 and 1.76 for predicting no change", "least_change_taken_as_resolved": "0.95 eV"}, "conduction offset": {"bar": "missed, with a mean error in a change of 0.70 eV, against a bar of 0.35 and 1.42 for predicting no change", "least_change_taken_as_resolved": "0.95 eV"}}}, "warnings": ["Nothing tests how far the two crystals would react in time, or whether this interface could be grown. Other faces, endings or oxygen contents can give very different values."], "caution": "Some of these results are doubtful; see the notes after them.", "substrate": {"formula": "SrHfO3", "space_group": "Pnma", "lattice_lengths_A": [5.779, 8.146, 5.761], "face": "(010)", "cells_in_the_ending": 1, "outer_planes_before_relaxing": "Sr₂O₂, Hf₂O₂ at 1.9 Å, O₂ at 2.3 Å", "on_the_relaxed_bare_face": "each element's outermost atom lies at a depth of 0.0 Å for O, 0.2 Å for Sr and 2.0 Å for Hf", "hse06_gap_eV": 5.74, "r2scan_rvv10_gap_without_spin_orbit_coupling_eV": 4.77, "spin_orbit_coupling_included": true, "bare_ionisation_energy_eV": 5.27, "bare_electron_affinity_eV": -0.47}, "film": {"formula": "SrTiO3", "space_group": "Pm-3m", "lattice_lengths_A": [3.902, 3.902, 3.902], "face": "(100)", "cells_in_the_ending": 1, "outer_planes_before_relaxing": "TiO₂, SrO at 2.0 Å", "on_the_relaxed_bare_face": "each element's outermost atom lies at a depth of 0.0 Å for O, 0.1 Å for Ti and 1.7 Å for Sr", "note": "The lattice lengths are the unstrained crystal's, and the bare levels the strained film's.", "hse06_gap_eV": 3.34, "r2scan_rvv10_gap_without_spin_orbit_coupling_eV": 2.27, "spin_orbit_coupling_included": true, "bare_ionisation_energy_eV": 7.01, "bare_electron_affinity_eV": 3.68}, "fit": "2 cells of SrTiO₃(100) on 1 of SrHfO₃(010), with [01-1] along [001], in 33.3 Å² and 100 atoms; the film is strained by +4.7% and +4.4% in the plane and −2.2% along its normal", "values": {"valence_offset_eV": 0.47, "conduction_offset_eV": -1.93, "work_of_separation_J_per_m2": 3.05, "shortest_distance_across_A": 1.92, "interface_dipole_eV": 2.21, "alignment": "straddling (type I), with the lower conduction edge in SrTiO₃ and the higher valence edge in SrTiO₃"}, "standard_errors": {}, "definitions": {"valence_offset_eV": "The film's valence edge less the substrate's.", "conduction_offset_eV": "The film's conduction edge less the substrate's.", "work_of_separation_J_per_m2": "The energy to part the interface into two relaxed slabs, with the film still strained.", "shortest_distance_across_A": "The shortest distance between an atom of the substrate and one of the film.", "interface_dipole_eV": "How far joining raises the film's levels against the substrate's, from where a common vacuum level puts them."}, "search": ["the learned potential PET-MAD, with D3's dispersion, relaxed 32 placings of 4 pairs of endings, and has a work of separation of 3.13 J/m² for this one", "SrHfO₃ ends, before relaxing and in one cell of its face, in Sr₂O₂, Hf₂O₂ at 1.9 Å, O₂ at 2.3 Å", "SrTiO₃ ends, before relaxing and in one cell of its face, in TiO₂, SrO at 2.0 Å"], "other_endings": ["in the same DFT with SrHfO₃ ending in Hf₂O₂, O₂ at 0.6 Å, Sr₂O₂ at 2.3 Å and SrTiO₃ ending in SrO, TiO₂ at 2.0 Å, which ranks 0.21 J/m² behind: valence offset +0.52 eV, conduction offset −1.89 eV, dipole −1.62 eV and work of separation 2.84 J/m², with a bare ionisation energy of 6.80 eV for SrHfO₃, a bare ionisation energy of 4.66 eV for SrTiO₃ and O–Hf nearest across (its joined cell's furthest atom, of O, moved 0.30 Å; less sure, for a field in a slab)", "in the same DFT with SrHfO₃ ending in Hf₂O₂, O₂ at 0.6 Å, Sr₂O₂ at 2.3 Å, which ranks 0.62 J/m² behind: valence offset +0.06 eV, conduction offset −2.35 eV, dipole +0.27 eV and work of separation 2.43 J/m², with a bare ionisation energy of 6.80 eV for SrHfO₃ and Ti–O nearest across (its joined cell's furthest atom, of O, moved 0.65 Å; less sure, for a field in a slab)"], "bonding": "shortest distance across 1.92 Å (Ti–O, the film's atom first); contacts within 1.17 times their covalent radii and 0.7 Å of both atoms' shortest: Ti–O 6.0 per nm² at 1.92 Å, O–Sr 24.0 per nm² at 2.59–2.93 Å", "structure": {"cell_A": [[5.761, 0.0, 0.0], [0.0, 5.779, 0.0], [0.0, 0.0, 51.2]], "symbols": "O O Hf Hf O O Sr Sr O O O O Hf Hf O O Sr Sr O O O O Hf Hf O O Sr Sr O O O O Hf Hf O O Sr Sr O O O O Hf Hf O O Sr Sr O O Sr O Ti O O Sr O Ti O O Sr O Ti O O Sr O Ti O O Sr O Ti O O Sr O Ti O O Sr O Ti O O Sr O Ti O O Sr O Ti O O Sr O Ti O O", "substrate_atoms": 50, "positions_from_the_learned_potential_A": [[4.23, 1.35, 6.88], [4.41, 4.24, 6.87], [2.94, 2.9, 7.13], [5.71, 0.01, 7.13], [1.5, 4.38, 7.31], [1.38, 1.49, 7.31], [2.84, 0.08, 8.94], [0.04, 2.96, 8.94], [3.25, 2.84, 9.07], [5.4, 5.72, 9.06], [1.24, 1.65, 10.81], [1.64, 4.54, 10.81], [0.01, 5.77, 11.11], [2.87, 2.88, 11.11], [4.5, 4.15, 11.39], [4.14, 1.26, 11.39], [2.91, 5.64, 13.13], [5.73, 2.75, 13.13], [2.49, 2.97, 13.13], [0.39, 0.08, 13.13], [4.14, 1.26, 14.88], [4.5, 4.15, 14.88], [2.88, 2.89, 15.17], [0.0, 0.0, 15.17], [1.62, 4.52, 15.46], [1.26, 1.63, 15.46], [2.85, 0.14, 17.21], [0.03, 3.03, 17.21], [3.27, 2.81, 17.21], [5.37, 5.7, 17.21], [1.26, 1.63, 18.95], [1.62, 4.52, 18.95], [0.0, 0.0, 19.24], [2.88, 2.89, 19.24], [4.5, 4.15, 19.54], [4.14, 1.26, 19.54], [2.91, 5.63, 21.29], [5.74, 2.75, 21.29], [2.49, 2.98, 21.28], [0.39, 0.09, 21.28], [4.1, 1.23, 23.06], [4.54, 4.12, 23.06], [2.87, 2.89, 23.31], [0.01, 0.0, 23.31], [1.68, 4.58, 23.57], [1.2, 1.69, 23.57], [2.89, 0.16, 25.39], [5.76, 3.05, 25.39], [3.18, 2.79, 25.35], [5.46, 5.68, 25.36], [0.19, 2.89, 44.07], [5.65, 5.77, 44.33], [0.18, 5.78, 42.5], [1.44, 1.4, 42.44], [4.32, 1.49, 42.44], [0.09, 2.89, 40.46], [5.7, 5.78, 40.53], [0.0, 5.78, 38.64], [1.44, 1.44, 38.64], [4.32, 1.44, 38.64], [0.0, 2.89, 36.74], [0.0, 5.78, 36.74], [0.0, 5.78, 34.83], [1.44, 1.44, 34.83], [4.32, 1.44, 34.83], [0.0, 2.89, 32.92], [0.0, 5.78, 32.92], [0.02, 0.19, 31.02], [1.43, 1.39, 31.08], [4.39, 1.42, 30.96], [0.02, 3.07, 29.15], [0.18, 5.68, 29.12], [5.74, 0.21, 27.24], [1.39, 1.41, 27.08], [4.38, 1.43, 27.4], [3.08, 0.0, 44.07], [2.77, 2.88, 44.33], [3.06, 2.89, 42.5], [4.32, 4.29, 42.44], [1.44, 4.38, 42.44], [2.97, 5.78, 40.46], [2.82, 2.89, 40.53], [2.88, 2.89, 38.64], [4.32, 4.33, 38.64], [1.44, 4.33, 38.64], [2.88, 5.78, 36.74], [2.88, 2.89, 36.74], [2.88, 2.89, 34.83], [4.32, 4.33, 34.83], [1.44, 4.33, 34.83], [2.88, 5.78, 32.92], [2.88, 2.89, 32.92], [2.86, 3.08, 31.02], [4.26, 4.31, 30.95], [1.46, 4.28, 31.08], [2.86, 0.19, 29.15], [2.7, 2.78, 29.12], [2.9, 3.1, 27.24], [4.27, 4.32, 27.4], [1.5, 4.3, 27.09]], "relaxed_positions_A": [[4.23, 1.35, 6.88], [4.41, 4.24, 6.87], [2.94, 2.9, 7.13], [5.71, 0.01, 7.13], [1.5, 4.38, 7.31], [1.38, 1.49, 7.31], [2.84, 0.08, 8.94], [0.04, 2.96, 8.94], [3.25, 2.84, 9.07], [5.4, 5.72, 9.06], [1.24, 1.65, 10.81], [1.64, 4.54, 10.81], [0.01, 5.77, 11.11], [2.87, 2.88, 11.11], [4.5, 4.15, 11.39], [4.14, 1.26, 11.39], [2.91, 5.64, 13.13], [5.73, 2.75, 13.13], [2.49, 2.97, 13.13], [0.39, 0.08, 13.13], [4.14, 1.26, 14.88], [4.5, 4.15, 14.88], [2.88, 2.89, 15.17], [0.0, 0.0, 15.17], [1.62, 4.52, 15.46], [1.26, 1.63, 15.46], [2.85, 0.14, 17.21], [0.03, 3.03, 17.21], [3.27, 2.81, 17.21], [5.37, 5.7, 17.21], [1.26, 1.63, 18.95], [1.62, 4.52, 18.95], [0.0, 0.0, 19.24], [2.88, 2.89, 19.24], [4.5, 4.15, 19.54], [4.14, 1.26, 19.54], [2.91, 5.63, 21.29], [5.73, 2.74, 21.29], [2.49, 2.98, 21.28], [0.39, 0.09, 21.28], [4.1, 1.23, 23.07], [4.54, 4.12, 23.06], [2.87, 2.89, 23.31], [0.02, 0.0, 23.31], [1.68, 4.58, 23.57], [1.2, 1.69, 23.57], [2.89, 0.16, 25.39], [5.76, 3.05, 25.39], [3.18, 2.8, 25.36], [5.46, 5.68, 25.36], [0.19, 2.89, 44.08], [5.65, 5.77, 44.34], [0.18, 5.77, 42.5], [1.44, 1.4, 42.45], [4.32, 1.48, 42.45], [0.09, 2.89, 40.47], [5.7, 5.77, 40.54], [0.0, 5.78, 38.65], [1.44, 1.44, 38.65], [4.32, 1.44, 38.65], [0.0, 2.89, 36.74], [0.0, 5.78, 36.74], [0.0, 5.78, 34.84], [1.44, 1.44, 34.84], [4.32, 1.44, 34.84], [0.0, 2.89, 32.93], [0.0, 5.78, 32.93], [0.02, 0.19, 31.02], [1.43, 1.39, 31.09], [4.39, 1.42, 30.97], [0.02, 3.07, 29.15], [0.18, 5.68, 29.13], [5.74, 0.22, 27.24], [1.39, 1.41, 27.09], [4.38, 1.44, 27.4], [3.08, 0.0, 44.08], [2.77, 2.88, 44.34], [3.06, 2.88, 42.5], [4.32, 4.28, 42.45], [1.44, 4.37, 42.45], [2.97, 5.78, 40.47], [2.82, 2.88, 40.54], [2.88, 2.89, 38.65], [4.32, 4.33, 38.65], [1.44, 4.33, 38.65], [2.88, 5.78, 36.74], [2.88, 2.89, 36.74], [2.88, 2.89, 34.84], [4.32, 4.33, 34.84], [1.44, 4.33, 34.84], [2.88, 5.78, 32.93], [2.88, 2.89, 32.93], [2.86, 3.08, 31.02], [4.25, 4.31, 30.97], [1.45, 4.28, 31.09], [2.86, 0.18, 29.15], [2.71, 2.79, 29.13], [2.9, 3.1, 27.24], [4.27, 4.33, 27.4], [1.49, 4.3, 27.09]], "largest_force_eV_per_A": 0.023}, "notes_on_the_results": {"warnings": ["The slab of SrTiO₃ carries a field, by which its levels are put 0.12 eV lower at the interface than in its middle. The values are less sure for that.", "In the slab of SrTiO₃, the elements' potentials have shifted from the bulk's by amounts that differ by 0.31 eV, and their mean places its edges."]}, "run_times": ["structure search with the learned potential PET-MAD and D3 (100 atoms): 163 s on 16 vCPUs (AMD EPYC).", "r²SCAN+rVV10 potentials and edges of a bulk crystal in our DFT code, 2 runs (5 to 20 atoms): 4 to 13 s each on 16 vCPUs (AMD EPYC).", "HSE06 band edges of a bulk crystal in our DFT code (20 atoms): 32 s on 60 vCPUs (AMD EPYC).", "HSE06 band edges of a bulk crystal in our DFT code (5 atoms): 5 s on 16 vCPUs (Intel Xeon).", "r²SCAN+rVV10 relaxation of a slab in our DFT code, 7 runs (50 to 100 atoms): 46 to 590 s each on 16 vCPUs (AMD EPYC, Intel Xeon).", "r²SCAN+rVV10 single point of a slab in our DFT code, 7 runs (50 to 100 atoms): 20 to 216 s each on 16 vCPUs (AMD EPYC, Intel Xeon)."]}